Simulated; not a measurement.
{"reaction": "Si(CH3)3(N(CH3)2) + N2H4 → Si(CH3)3(NHNH2) + HN(CH3)2", "what": "Protolysis in the gas: the NH2NH of N2H4 takes the place of N(CH3)2 on Si, and that leaves with its H.", "about": "One reaction of two uncharged molecules in the gas. The first is a precursor for atomic layer or chemical vapour deposition, a fragment of one or the product of its earlier exchanges, and the other a co-reactant, etchant, by-product or radical that it may meet. Such reactions run where doses overlap, and are only analogues of those on a surface. The reaction was listed by rule, so the same pair may react faster in another way, and its molecules may never have been made. Each is taken as a monomer, though some, such as BH3 and many of Al's, dimerise. Formulas show which atoms are joined, and no multiple bonds.", "method": {"program": "PySCF 2.15.1, in Gaussian basis sets with density fitting. Elements beyond Kr have scalar-relativistic core potentials, and lighter ones no relativity.", "search": "The learned potential OrbMol-v2 searched each molecule's shapes, conformers and spins. It sought the path from random guesses with the bonds half made, and by drawing the free molecules together, and followed each saddle down on both sides. Isomers of one complex are taken to interconvert freely.", "structures": "The lowest few forms of each molecule and the lowest path's saddles were relaxed in ωB97X-D3(BJ), in def2-TZVP with def2-SVP on C and H. So were that path's intermediates, and the reactants' complex and the deepest one where the potential binds them by over 34 kJ/mol, in one whole spin. That functional also gave the harmonic vibrations (by finite differences), the dipoles, the Mayer bond orders and the Hirshfeld charges, whose free atoms are spherical, spin-restricted Hartree–Fock ones.", "energies": "Single points on those structures in def2-TZVPD, with no counterpoise correction. ωB97M-V is the main method, and each molecule has the spin that is lowest in it. Open shells are unrestricted, and so is a singlet saddle, pair's complex or molecule with a partly filled d shell, where ωB97X-D3(BJ) finds that lower. Those states were tested for stability only in that functional, from which the others start. The d⁰ molecules of Cr, Ru and Os were tested too, unless a doubt says otherwise, but are taken as open shells only where all four functionals prefer that by 8 kJ/mol or more, since exact exchange favours it. Other singlet molecules are restricted and untested. r²SCAN has no exact exchange, and usually puts barriers too low. Spin–orbit coupling is left out, but for the levels of free O, OH and halogen atoms, which are from separate first-order PBE0 runs in our DFT code.", "CCSD(T)": "On restricted Hartree–Fock orbitals with a frozen core, in def2-TZVPP, plus MP2's change on going to def2-QZVPP. It isn't extrapolated to a complete basis. Transition metals' outer s and p shells, and the d shells of Ga to Br and In to I, are correlated in these valence bases with no counterpoise correction, which overbinds their saddles and complexes (by up to 26 kJ/mol, or 39%, in a few tests in MP2).", "thermal_terms": "Ideal gases at 1 bar, of rigid rotors with unscaled harmonic vibrations, each in one conformer. The entropy of modes under about 100 cm⁻¹ is damped by Grimme's formula. All the methods share these terms.", "rates": "Transition-state theory from the free reactants over each saddle, with Eckart's tunnelling. That is in series with their meeting, as hard spheres 5 Å across, and with the products' parting, by detailed balance with such a meeting (or for a single product, with its falling apart at kT/h). They're forward rates, in the limit of high pressure, with any complex in a steady state. An error of 10 kJ/mol changes one eightfold at 300 °C. The shared entropies' error can be tenfold too, and isn't in the spread."}, "known_errors": ["Against measurements on small molecules, ωB97M-V missed three of our five marks. Its reaction enthalpies are off by 7 kJ/mol on average (8%) in 27 cases with no transition metal, which passed, and by 20 (24%) in 14 with one, which missed. Its 16 rates of abstraction are off threefold on average, which passed. Its 12 other rates are off twentyfold, and their changes between like cases by 106%, which missed. The worst are its only two of transition metals: Ti(NMe2)4 with NH3 is ten million times too slow, for no known reason, and Fe(CO)4 with H2, which changes spin, 20,000 times too fast. Its 20 activation energies are off by 7 kJ/mol (42%), which missed. In that order CCSD(T), which lacks that Ti case, is off by 6%, 16%, elevenfold, eightfold and 21%. Four more cases have no calculated rate. Nearly all the rates are of silanes and germanes, and none is of Mo, W, Ru, Rh or Ir, nor of an exchange between centres, a silylation, an addition to an oxo or a transfer of O.", "In 47 random cases with a rate, most of them small, a separate search from other random starts gave one over ten times higher in 1 (2%), by 300,000 times, and over ten times lower in 2.", "DFT refines only the potential's lowest saddle for a stage, unless that fails. "], "molecules": {"Si(CH3)3(N(CH3)2)": {"spin": "singlet", "reacting_bonds": ["Si–N 1.74 Å, order 1.07"], "charges_e": ["Si +0.41"], "dipole_D": 0.31, "symmetry_number": 1}, "N2H4": {"spin": "singlet", "reacting_bonds": ["H–N 1.02 Å, order 0.99"], "dipole_D": 2.04, "symmetry_number": 2}, "Si(CH3)3(NHNH2)": {"spin": "singlet", "reacting_bonds": ["Si–N 1.74 Å, order 1.08; summed over that group's 2 donor atoms, 1.11"], "charges_e": ["Si +0.41"], "dipole_D": 1.66, "symmetry_number": 1}, "HN(CH3)2": {"spin": "singlet", "reacting_bonds": ["H–N 1.01 Å, order 0.98"], "dipole_D": 1.07, "symmetry_number": 1}}, "reaction_enthalpy_at_298_K_kJ_mol": {"ωB97M-V": -2.2, "PW6B95-D3(BJ)": -2.5, "PBE0-D3(BJ)": -2.2, "r²SCAN-D4": -3.6, "CCSD(T)": -0.9, "range": "2.7 kJ/mol, of values near zero", "signs": "too near zero to tell"}, "of_which_zero_point_kJ_mol": -0.2, "reaction_entropy_at_298_K_J_mol_K": 12.6, "ωB97M-V_reaction_free_energy_at_1_bar_kJ_mol": {"100 °C": -7.1, "200 °C": -8.8, "300 °C": -10.5, "400 °C": -12.3}, "paths": [{"whole_spin": "singlet", "tries": 176, "path": "The lowest found. A lower one may exist.", "stages": [{"saddle_between": "the reactants' complex and the products' complex, by descents on the potential, whose saddle is like this one", "imaginary_mode_cm-1": "1061i", "enthalpy_over_the_free_reactants_at_298_K_kJ_mol": {"ωB97M-V": 122.8, "PW6B95-D3(BJ)": 124.6, "PBE0-D3(BJ)": 115.5, "r²SCAN-D4": 111.0, "range": "13.6 kJ/mol, 11% of their mean size", "signs": "agree"}, "of_which_zero_point_kJ_mol": -0.9, "entropy_at_298_K_J_mol_K": -188.5, "parting": ["Si–N 1.91 Å, order 0.74", "H–N 1.39 Å, order 0.38"], "forming": ["Si–N 2.16 Å, order 0.57", "H–N 1.19 Å, order 0.56"], "charge_on_the_first_reactants_atoms_e": 0.07, "structure_Å": "C 0.00 0.00 0.00; H -0.61 -0.81 0.43; H -0.47 0.34 -0.94; H 0.01 0.84 0.71; N 1.36 -0.47 -0.23; C 1.42 -1.56 -1.21; H 0.73 -2.37 -0.91; H 2.44 -1.97 -1.24; H 1.14 -1.21 -2.21; Si 2.69 0.88 -0.49; C 1.78 1.75 -1.93; H 2.38 2.62 -2.25; H 1.66 1.11 -2.82; H 0.78 2.14 -1.66; C 2.62 2.22 0.83; H 3.64 2.46 1.18; H 2.16 3.15 0.46; H 2.05 1.89 1.72; C 4.31 0.50 -1.37; H 4.45 1.14 -2.25; H 5.17 0.64 -0.69; H 4.34 -0.55 -1.71; N 3.33 -0.41 1.13; H 2.03 -0.70 0.73; H 3.66 0.06 1.97; N 4.13 -1.55 0.81; H 4.13 -2.21 1.59; H 5.09 -1.28 0.65"}]}], "rates": {"°C": [100, 200, 300, 400], "log10_rate_constant_cm3_per_molecule_and_s": {"ωB97M-V": [-33.1, -29.3, -26.9, -25.1], "PW6B95-D3(BJ)": [-33.3, -29.5, -27.0, -25.2], "PBE0-D3(BJ)": [-32.0, -28.5, -26.2, -24.5], "r²SCAN-D4": [-31.4, -28.1, -25.8, -24.1], "range": [1.9, 1.4, 1.2, 1.1]}, "ωB97M-V_log10_chance_per_collision": [-23.7, -20.0, -17.6, -15.8], "ωB97M-V_limited_at_300_°C_by": "a saddle", "ωB97M-V_tunnelling_factor_at_the_highest_saddle": [2.2, 1.6, 1.4, 1.3]}, "run_times": ["search over shapes, conformers and spins, with the learned potential OrbMol-v2, 4 runs (6 to 22 atoms): 16 to 74 s each on 4 vCPUs (AMD EPYC).", "ωB97X-D3(BJ) relaxations and vibrations, and single points in four functionals, in PySCF, 2 runs (18 to 22 atoms): 446 to 660 s each on 8 vCPUs (AMD EPYC).", "ωB97X-D3(BJ) relaxations and vibrations, and single points in four functionals, in PySCF, 2 runs (6 to 10 atoms): 35 to 95 s each on 4 vCPUs (AMD EPYC).", "search for a reaction's path, with the learned potential OrbMol-v2, 2 runs (28 atoms): 635 to 1,016 s each on 16 vCPUs (AMD EPYC, Intel Xeon).", "ωB97X-D3(BJ) saddle search and vibrations, and single points in four functionals, in PySCF (28 atoms): 2,303 s on 8 vCPUs (AMD EPYC).", "CCSD(T) in a triple-zeta basis, and MP2 in that and a quadruple-zeta one, in PySCF (22 atoms): 2,165 s on 32 vCPUs (AMD EPYC).", "CCSD(T) in a triple-zeta basis, and MP2 in that and a quadruple-zeta one, in PySCF, 2 runs (6 to 10 atoms): 22 to 91 s each on 4 vCPUs (AMD EPYC).", "CCSD(T) in a triple-zeta basis, and MP2 in that and a quadruple-zeta one, in PySCF (18 atoms): 1,065 s on 16 vCPUs (AMD EPYC)."]}